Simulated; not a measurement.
{"property": "nucleation of a metal on a surface: a small cluster, flat against heaped", "metal": "Rh", "atoms": 4, "substrate": "bare hexagonal La₂O₃(0001)", "series": ["Rh clusters on bare hexagonal La₂O₃(0001), by the number of atoms", "Clusters of 4 atoms on bare hexagonal La₂O₃(0001), by the metal", "Clusters of 4 Rh atoms, by the substrate"], "slab": "The slab was cut from the bulk crystal, with 2 layers of five planes, of which the lowest is held. Its back is bare and relaxed. Its cell has 90 atoms.", "method": "Plane-wave PAW DFT, with a dipole correction, a 2×2 k-mesh and 0.03 eV of Gaussian smearing, from which the energies are extrapolated to none. r²SCAN+rVV10 (cutoff 570 eV) chose the structures. PBEsol (510 eV) and rev-vdW-DF2 (510 eV) relaxed those again wherever they give a value, with no wider search. All are on r²SCAN+rVV10's lattice. HSE06+D3(BJ) (510 eV) gives single points on r²SCAN+rVV10's structures. In the DFT code each final energy had a search for lower electronic states with collinear spins, which doesn't try every magnetic order. There is no spin–orbit, zero-point or thermal term, and no vibrations were calculated. The free atom is in each method's lowest state, which needn't be the real atom's.", "search": "The learned potentials PET-MAD-S v1.6.0 and PET-OMat-S v1.0.0 (with D3) and a third one relaxed 490 random, grown and altered starts, and any that split or came within 4.3 Å of its periodic image was dropped. r²SCAN+rVV10 at 450 eV on a 1×1 k-mesh shifted off Γ began to relax 20 of their low structures, and went on with 8, of which 4 had the full settings. A potential also chose some of the relaxations' steps, but every structure here ends on DFT's own forces (at most 0.06 eV/Å, or 0.08 in the other relaxed methods).", "definitions": "A cluster is heaped if an atom sits on top of others, or stands over 1.2 Å above one and clearly further from the slab, so an upright one counts. Any other is called flat, and can be tilted, puckered or even three-dimensional. Either may be a saddle. One under which a bond of the slab has parted counts apart, as reacted. Reactions, alloying and defects weren't searched for. But for their difference, the energies are of the lower of flat and heaped, and a positive binding is a gain.", "known_errors": "This method missed our own marks against measurements. In r²SCAN+rVV10, dimers' binding on metals had a median error of 47% (0.09 eV; always guessing the measured median gives 34%), too strong in 6 of 14, with the right sign in 10 of 11 changes over 0.1 eV. Lone atoms' binding, nearly all on metals, had a median error of 26% (0.53 eV; always guessing the measured median gives 15%), too strong in 21 of 26, with the right sign in 48 of 62 changes over 0.1 eV. Whether the flat cluster of six is the lower gave the observed wetting in 50 of 59 pairs, and wrongly said 'wets' in 9 and 'does not wet' in 0, while guessing that metals alone are wetted gets 50. No nitride, silica or passivated face was among these. A search of twice the effort from another seed, on 25 random pairs of this sort, ended over 0.1 eV lower for 8 of 129 structures and as much higher for 1 (by at most 1.2 eV, or 11% of that one's binding against free atoms). It found 6 forms that the first hadn't, and missed 3. With a denser mesh (and a metal one layer thicker) or a wider sheet, the binding per atom of 12 clusters of four against free atoms moved by at most 0.09 eV (2%). Heaped less flat moved by at most 0.11 eV (10% of its mean size), but for one case whose new search missed the lowest heap, by 2.0 eV.", "doubts": ["Some of these results are doubtful; see the notes after them."], "energies_eV": {"heaped less flat, for the whole cluster (positive if flat is lower)": {"r²SCAN+rVV10": -0.17, "PBEsol": -0.9, "rev-vdW-DF2": -0.8, "HSE06+D3(BJ)": -0.03}, "binding per atom, against lone adatoms": {"r²SCAN+rVV10": 1.12, "PBEsol": 1.25, "rev-vdW-DF2": 1.22, "HSE06+D3(BJ)": 0.94}, "binding of the last atom, against a lone adatom": {"r²SCAN+rVV10": 1.83, "PBEsol": 2.45, "rev-vdW-DF2": 2.34}, "energy per atom over the bulk metal": {"r²SCAN+rVV10": 2.26, "PBEsol": 2.32, "rev-vdW-DF2": 2.21}, "binding per atom, against free atoms": {"r²SCAN+rVV10": 3.53, "PBEsol": 4.35, "rev-vdW-DF2": 3.9, "HSE06+D3(BJ)": 3.08}, "binding against two clusters, of 2 and 2 atoms": {"r²SCAN+rVV10": 2.59, "PBEsol": 3.07, "rev-vdW-DF2": 2.8, "HSE06+D3(BJ)": 2.3}}, "agreement_on_the_sign": {"heaped less flat, for the whole cluster (positive if flat is lower)": "too close to tell, as a value is within 0.05 eV of zero", "binding per atom, against lone adatoms": "all 4 methods agree"}, "structures_in_r²SCAN+rVV10": {"surface_cell_ang": [[11.79, 0.0], [-5.89, 10.21]], "flat": {"shape": "planar", "raised_atoms": 0, "distances_between_neighbours_ang": [2.5, 2.54, 2.54, 2.56, 2.57], "each_atom's_nearest_in_the_slab_ang": ["O 2.03", "O 2.10", "O 2.14", "O 2.03"], "heights_over_the_clean_slab's_highest_atom_but_H_ang": [1.65, 1.94, 1.94, 1.77], "largest_move_of_a_slab_atom_but_H_ang": 0.28, "bader_charge_e": -0.05, "atoms'_Hirshfeld_moments_muB": [1.2, 1.6, 1.6, 1.2], "moment_of_the_cell_muB": 6.0, "highest_filled_and_lowest_empty_level_on_the_mesh_from_the_vacuum_eV": [-4.28, -3.55], "binding_within_the_cluster_lifted_off_and_frozen_eV": 8.36, "binding_of_that_frozen_cluster_to_the_slab_eV": 5.57, "distance_to_its_periodic_image_ang": 8.2, "atoms_from_its_middle_ang": ["Rh 1.84 -1.15 -0.18", "Rh -0.65 -1.10 0.11", "Rh 0.68 1.09 0.12", "Rh -1.86 1.16 -0.06"], "nearest_slab_atoms_ang": ["O 3.11 -1.88 -1.58", "O -3.05 1.67 -1.63", "O -1.02 -1.95 -1.77", "O 1.11 1.71 -1.88", "La -0.90 0.43 -2.51", "La 1.04 -2.96 -2.39", "La 3.02 0.43 -2.40"]}, "heaped": {"shape": "three-dimensional", "raised_atoms": 1, "distances_between_neighbours_ang": [2.43, 2.43, 2.47, 2.47, 2.47, 2.52], "each_atom's_nearest_in_the_slab_ang": ["O 2.05", "O 2.05", "O 2.05", "O 4.47"], "heights_over_the_clean_slab's_highest_atom_but_H_ang": [1.87, 1.87, 1.87, 3.85], "largest_move_of_a_slab_atom_but_H_ang": 0.23, "bader_charge_e": -0.05, "atoms'_Hirshfeld_moments_muB": [-0.3, -0.3, -0.4, 1.1], "moment_of_the_cell_muB": 0.0, "highest_filled_and_lowest_empty_level_on_the_mesh_from_the_vacuum_eV": [-4.1, -3.62], "binding_within_the_cluster_lifted_off_and_frozen_eV": 9.25, "binding_of_that_frozen_cluster_to_the_slab_eV": 4.86, "distance_to_its_periodic_image_ang": 9.3, "atoms_from_its_middle_ang": ["Rh -0.03 1.44 -0.49", "Rh 1.23 -0.75 -0.49", "Rh -1.24 -0.72 -0.50", "Rh 0.04 0.03 1.48"], "nearest_slab_atoms_ang": ["O 2.11 -1.25 -2.27", "O -2.16 -1.25 -2.25", "O -0.03 2.45 -2.28", "La -0.03 -2.29 -2.89", "La -2.00 1.12 -2.89", "La 1.95 1.13 -2.88"]}}, "states_in_HSE06+D3(BJ)": {"flat": {"moment_of_the_cell_muB": 6.0, "highest_filled_and_lowest_empty_level_on_the_mesh_from_the_vacuum_eV": [-4.75, -2.86]}, "heaped": {"moment_of_the_cell_muB": 2.0, "highest_filled_and_lowest_empty_level_on_the_mesh_from_the_vacuum_eV": [-4.7, -2.87]}, "clean slab": {"band_edges_from_the_vacuum_on_a_3x3_mesh_through_Gamma_eV": [-6.39, -1.05]}, "D3's_part_of_heaped_less_flat_which_can_jump_with_coordination_eV": 0.23}, "lone_adatom": {"binding_against_the_free_atom_eV": {"r²SCAN+rVV10": 2.41, "PBEsol": 3.11, "rev-vdW-DF2": 2.67, "HSE06+D3(BJ)": 2.14}, "in_r²SCAN+rVV10": {"each_atom's_nearest_in_the_slab_ang": ["O 2.12, O 2.12"], "heights_over_the_clean_slab's_highest_atom_but_H_ang": [1.17], "largest_move_of_a_slab_atom_but_H_ang": 0.29, "bader_charge_e": 0.05, "atoms'_Hirshfeld_moments_muB": [0.9], "moment_of_the_cell_muB": 1.0, "highest_filled_and_lowest_empty_level_on_the_mesh_from_the_vacuum_eV": [-4.13, -2.49]}}, "free_atom's_unpaired_electrons": {"r²SCAN+rVV10": 3.0, "PBEsol": 3.0, "rev-vdW-DF2": 3.0, "HSE06+D3(BJ)": 3.0}, "bulk_metal_cohesive_energy_eV": {"r²SCAN+rVV10": 5.79, "PBEsol": 6.67, "rev-vdW-DF2": 6.11}, "clean_slab_in_r²SCAN+rVV10": {"band_edges_from_the_vacuum_on_a_3x3_mesh_through_Gamma_eV": [-5.77, -1.35]}, "other_runs": "Those of the lone adatom, the clean slab and the other references are in this pair's record of two atoms, and each smaller cluster's in its own.", "notes_on_the_results": {"doubts": ["The program questioned the state or energy of the heaped cluster in HSE06+D3(BJ) (unconfirmed_state)."]}, "run_times": ["relaxations with a learned potential, and not DFT, 5 runs (94 atoms): 1 to 13 s each on one shared H100.", "search for a cluster's structures on the learned potential PET-MAD-S v1.6.0 (94 atoms): 771 s on 8 vCPUs (AMD EPYC).", "search for a cluster's structures on the learned potential PET-OMat-S v1.0.0 (94 atoms): 329 s on 8 vCPUs (Intel Xeon).", "r²SCAN+rVV10 points of a first look at a cluster, in the DFT code, 10 runs (94 atoms): 263 to 1,621 s each on 8 vCPUs (AMD EPYC, AMD EPYC 9755, Intel Xeon).", "r²SCAN+rVV10 points of a first look at a cluster (first steps chosen on PET-MAD-S v1.6.0, corrected to them), in the DFT code, 4 runs (94 atoms): 323 to 660 s each on 8 vCPUs (Intel Xeon).", "r²SCAN+rVV10 points of a first look at a cluster (first steps chosen on PET-OMat-S v1.0.0, corrected to them), in the DFT code, 6 runs (94 atoms): 290 to 1,147 s each on 8 vCPUs (AMD EPYC, AMD EPYC 9755, Intel Xeon).", "r²SCAN+rVV10 points that relax a cluster (first steps chosen on PET-MAD-S v1.6.0, corrected to them), in the DFT code, 3 runs (94 atoms): 498 to 856 s each on 8 vCPUs (AMD EPYC 9755).", "r²SCAN+rVV10 points that relax a cluster (first steps chosen on PET-OMat-S v1.0.0, corrected to them), in the DFT code, 3 runs (94 atoms): 555 to 1,716 s each on 8 vCPUs (AMD EPYC, Intel Xeon).", "r²SCAN+rVV10 points that relax a cluster, in the DFT code, 2 runs (94 atoms): 178 to 329 s each on 8 vCPUs (Intel Xeon).", "r²SCAN+rVV10 points that relax a cluster, with the search for lower states (first steps chosen on PET-OMat-S v1.0.0, corrected to them), in the DFT code, 2 runs (94 atoms): 1,186 to 2,928 s each on 16 vCPUs (Intel Xeon).", "r²SCAN+rVV10 points that relax a cluster, with the search for lower states, in the DFT code, 2 runs (94 atoms): 1,962 to 2,683 s each on 16 vCPUs (Intel Xeon 6975P-C).", "PBEsol points that relax a cluster, with the search for lower states (first steps chosen on PET-OMat-S v1.0.0, corrected to them), in the DFT code, 2 runs (94 atoms): 1,205 to 2,045 s each on 16 vCPUs (AMD EPYC, Intel Xeon 6975P-C).", "rev-vdW-DF2 points that relax a cluster, with the search for lower states (first steps chosen on PET-OMat-S v1.0.0, corrected to them), in the DFT code, 2 runs (94 atoms): 1,156 to 2,860 s each on 16 vCPUs (Intel Xeon).", "HSE06+D3(BJ) single point of a cluster on its slab, with the search for lower states, in the DFT code, 2 runs (94 atoms): 10,897 to 15,927 s each on 32 vCPUs (Intel Xeon).", "r²SCAN+rVV10 single points of a cluster lifted off its slab, with the search for lower states, in the DFT code, 2 runs (4 atoms): 390 to 1,187 s each on 8 vCPUs (Intel Xeon)."]}